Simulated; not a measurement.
{"series": "Adsorption of Cl2 on β-Si₃N₄(0001)", "what_changes": "how the surface is ended", "about": "These values are gathered from the members' own records, and the series may have further members that aren't given here. A pair of members is compared in the methods that have both. The methods disagree on it if two put it in opposite orders, each by more than any stated margin, and it's otherwise too close to tell if one is within that margin. Signs are counted likewise. A percentage is null where the mean size is within the margin. Agreement between methods doesn't show that they're right.", "quantities": [{"quantity": "adsorption energy, in eV", "methods_and_checks": ["Plane-wave PAW DFT, with one adsorbate in a periodic slab's cell. A learned potential proposed the poses, r²SCAN+rVV10 relaxed the best, and the other functionals took its lowest structure, which they relaxed again on metals and left as it was elsewhere, so another form may be lower in them. Each value is for the lowest structure found in which the adsorbate stays whole, counted from the clean slab and the free adsorbate, and is negative for binding. A member that reacted in every start, or in effect in its lowest structure, is missing. Reactions weren't searched for and no barrier was calculated, so a member with no remark on a lower product may be only metastable too. Members can also differ in their cell, as each one's coverage shows, and unlike surfaces in their slab's thickness and in how fully they're ended."], "members": [{"member": "bare β-Si₃N₄(0001)", "note": "0.7 per nm²; Cl bonded to the surface's Si at 2.33 Å; counted from a metastable form of the clean slab; the search also met a lower product of a reaction, at -4.08 eV in r²SCAN+rVV10; its class is unchecked against measurements", "r²SCAN+rVV10": -1.23, "rev-vdW-DF2": -1.19, "RPBE-D3": -1.02, "HSE06-D3": -1.11, "ωB97M-V": -0.82}, {"member": "β-Si₃N₄(0001) with 6.0 F and 6.0 NH per nm²", "note": "0.7 per nm²; no bond to the surface; its class is unchecked against measurements", "r²SCAN+rVV10": -0.34, "rev-vdW-DF2": -0.28, "RPBE-D3": -0.27, "HSE06-D3": -0.34, "ωB97M-V": -0.33}, {"member": "β-Si₃N₄(0001) with 6.0 NH₂ and 6.0 NH per nm²", "note": "0.7 per nm²; Cl partly bonded to the surface's N at 2.21 Å, hydrogen-bonded; its class is unchecked against measurements", "r²SCAN+rVV10": -0.74, "rev-vdW-DF2": -0.72, "RPBE-D3": -0.72, "HSE06-D3": -0.56, "ωB97M-V": -0.28}, {"member": "β-Si₃N₄(0001) with 6.0 OH and 6.0 NH per nm²", "note": "0.7 per nm²; no bond to the surface; counted from a metastable form of the clean slab; its class is unchecked against measurements", "r²SCAN+rVV10": -0.38, "rev-vdW-DF2": -0.3, "RPBE-D3": -0.29, "HSE06-D3": -0.35, "ωB97M-V": -0.36}], "agreement": {"margin": 0.05, "all methods": {"on_each_member's_sign": {"agree": 4, "disagree": 0}, "on_each_pair's_order": {"agree": 3, "disagree": 1, "too_close_to_tell": 2}}, "rev-vdW-DF2 against r²SCAN+rVV10": {"on_each_member's_sign": {"agree": 4, "disagree": 0}, "on_each_pair's_order": {"agree": 5, "disagree": 0, "too_close_to_tell": 1}, "mean_difference": 0.05, "mean_absolute_difference_as_percent_of_the_mean_size": 7.4, "mean_absolute_difference_in_changes_between_members_as_percent_of_their_mean_size": 6.6}, "RPBE-D3 against r²SCAN+rVV10": {"on_each_member's_sign": {"agree": 4, "disagree": 0}, "on_each_pair's_order": {"agree": 5, "disagree": 0, "too_close_to_tell": 1}, "mean_difference": 0.0975, "mean_absolute_difference_as_percent_of_the_mean_size": 14.5, "mean_absolute_difference_in_changes_between_members_as_percent_of_their_mean_size": 19.5}, "HSE06-D3 against r²SCAN+rVV10": {"on_each_member's_sign": {"agree": 4, "disagree": 0}, "on_each_pair's_order": {"agree": 5, "disagree": 0, "too_close_to_tell": 1}, "mean_difference": 0.0825, "mean_absolute_difference_as_percent_of_the_mean_size": 12.3, "mean_absolute_difference_in_changes_between_members_as_percent_of_their_mean_size": 20.8}, "ωB97M-V against r²SCAN+rVV10": {"on_each_member's_sign": {"agree": 4, "disagree": 0}, "on_each_pair's_order": {"agree": 3, "disagree": 1, "too_close_to_tell": 2}, "mean_difference": 0.225, "mean_absolute_difference_as_percent_of_the_mean_size": 33.5, "mean_absolute_difference_in_changes_between_members_as_percent_of_their_mean_size": 57.4}}}]}